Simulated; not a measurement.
{"material": "P2₁/m HfS₃(001) on P-4m2 CdZnTe₂(112) [zincblende (110)]", "family": "junctions of semiconductors and insulators", "design": {"substrate": "CdZnTe2", "film": "HfS3", "fit": 1}, "method": "One abrupt interface between two stoichiometric slabs in vacuum, at 0 K, with the film strained to the substrate. Indices are on the axes of each space group's standard setting. Each crystal was relaxed beforehand in r²SCAN+rVV10 in VASP. The learned potential PET-MAD ranked its faces and endings, and with D3 chose the arrangement, and but for magnetic metals and some other magnets set the film's thinning and inner displacements and each slab's far face, which DFT holds as they are. r²SCAN+rVV10 in our DFT code (PAW, 480 eV, dipole correction) relaxed up to 6 Å on each side of the interface, and the same atoms of each slab alone, for up to three pairs of endings. The values are those of the pair with the highest work of separation less the cost of its two cuts, which is the potential's less what the bare slabs gain in DFT. Band edges are those of the unstrained bulk crystals in HSE06, plus any spin–orbit shift from r²SCAN in VASP, lined up by the atoms' potentials in each slab's middle, and followed to the interface along any field there.", "check_against_measurements": {"summary": "The valence offsets were compared with published measurements on 103 pairs, whatever face was measured, and the conduction offsets on 40, many of them derived from measured gaps. They were 0.91 and 0.93 eV off (root mean square). Half of the valence offsets were within 0.38 eV, but 19 missed by over 1 eV, and the worst by 3.9 eV. Sorted afterwards, those with a face that is said to be made neutral by a partly filled plane, or with a warning of a field, did no better than predicting no change, and those with a gap of over 6 eV were about 1.2 eV off. The work and the dipole are unchecked. About a fifth of the library was added after this comparison: most of its magnets, ordered alloys and semimetals, every crystal of over 24 atoms, and those with Pr, Nd or a noble gas.", "properties": {"valence offset": {"bar": "missed, with a mean error in a change of 0.92 eV, against a bar of 0.35 and 1.76 for predicting no change", "least_change_taken_as_resolved": "0.95 eV"}, "conduction offset": {"bar": "missed, with a mean error in a change of 0.70 eV, against a bar of 0.35 and 1.42 for predicting no change", "least_change_taken_as_resolved": "0.95 eV"}}}, "warnings": ["CdZnTe₂ is a small ordered cell, which stands for a crystal whose mixed atoms are usually disordered. Its gap and band edges may differ from a random one's by a few tenths of an eV.", "Nothing tests how far the two crystals would react in time, or whether this interface could be grown. Other faces, endings or oxygen contents can give very different values."], "substrate": {"formula": "CdZnTe2", "space_group": "P-4m2", "lattice_lengths_A": [4.431, 4.431, 6.381], "face": "(112)", "cells_in_the_ending": 1, "outer_planes_before_relaxing": "CdZnTe₂, CdZnTe₂ at 2.3 Å", "on_the_relaxed_bare_face": "each element's outermost atom lies at a depth of 0.0 Å for Te, 0.9 Å for Cd and 0.9 Å for Zn", "hse06_gap_eV": 1.53, "r2scan_rvv10_gap_without_spin_orbit_coupling_eV": 1.36, "spin_orbit_coupling_included": true, "bare_ionisation_energy_eV": 5.37, "bare_electron_affinity_eV": 3.84}, "film": {"formula": "HfS3", "space_group": "P2_1/m", "lattice_lengths_A": [5.096, 3.591, 8.996], "face": "(001)", "cells_in_the_ending": 1, "outer_planes_before_relaxing": "S₂, Hf at 1.6 Å, S at 2.5 Å", "on_the_relaxed_bare_face": "each element's outermost atom lies at a depth of 0.0 Å for S and 1.5 Å for Hf", "note": "The lattice lengths are the unstrained crystal's, and the bare levels the strained film's.", "hse06_gap_eV": 1.94, "r2scan_rvv10_gap_without_spin_orbit_coupling_eV": 1.41, "spin_orbit_coupling_included": true, "bare_ionisation_energy_eV": 6.58, "bare_electron_affinity_eV": 4.64}, "fit": "3 cells of HfS₃(001) on 1 of CdZnTe₂(112), with [1-10] along [1-10], in 56.0 Å² and 112 atoms; the film is strained by +1.6% and +0.5% in the plane and −0.4% along its normal", "values": {"valence_offset_eV": -1.29, "conduction_offset_eV": -0.89, "work_of_separation_J_per_m2": 0.22, "shortest_distance_across_A": 3.68, "interface_dipole_eV": -0.08, "alignment": "staggered (type II), with the lower conduction edge in HfS₃ and the higher valence edge in CdZnTe₂"}, "standard_errors": {}, "definitions": {"valence_offset_eV": "The film's valence edge less the substrate's.", "conduction_offset_eV": "The film's conduction edge less the substrate's.", "work_of_separation_J_per_m2": "The energy to part the interface into two relaxed slabs, with the film still strained.", "shortest_distance_across_A": "The shortest distance between an atom of the substrate and one of the film.", "interface_dipole_eV": "How far joining raises the film's levels against the substrate's, from where a common vacuum level puts them."}, "search": ["the learned potential PET-MAD, with D3's dispersion, relaxed 32 placings, and has a work of separation of 0.22 J/m² for this one", "CdZnTe₂ ends, before relaxing and in one cell of its face, in CdZnTe₂, CdZnTe₂ at 2.3 Å", "HfS₃ ends, before relaxing and in one cell of its face, in S₂, Hf at 1.6 Å, S at 2.5 Å", "CdZnTe₂'s indices are on its ordered cell's axes, and its (112) is the (110) face of its parent zincblende"], "other_endings": [], "bonding": "shortest distance across 3.68 Å (S–Te, the film's atom first); contacts within 1.17 times their covalent radii and 0.7 Å of both atoms' shortest: none", "structure": {"cell_A": [[6.266, 0.0, 0.0], [0.0, 8.943, 0.0], [0.0, 0.0, 60.48]], "symbols": "Te Cd Zn Te Te Cd Zn Te Te Cd Zn Te Te Cd Zn Te Te Cd Zn Te Te Cd Zn Te Te Cd Zn Te Te Cd Zn Te Te Cd Zn Te Te Cd Zn Te S S Hf S S Hf S S S S Hf S S Hf S S S S Hf S S Hf S S S S Hf S S Hf S S S S Hf S S Hf S S S S Hf S S Hf S S S S Hf S S Hf S S S S Hf S S Hf S S S S Hf S S Hf S S", "substrate_atoms": 40, "positions_from_the_learned_potential_A": [[1.54, 8.49, 6.58], [2.68, 1.92, 7.4], [2.69, 6.33, 7.44], [1.32, 4.25, 6.75], [4.73, 6.3, 9.03], [0.09, 8.62, 8.99], [0.02, 4.15, 9.03], [4.75, 2.0, 9.23], [1.56, 4.1, 11.21], [3.13, 6.42, 11.33], [3.13, 1.95, 11.33], [1.57, 8.75, 11.42], [4.7, 1.9, 13.47], [0.0, 4.23, 13.56], [0.0, 8.7, 13.56], [4.7, 6.56, 13.66], [1.57, 8.65, 15.71], [3.13, 2.03, 15.8], [3.13, 6.5, 15.8], [1.57, 4.36, 15.89], [4.7, 6.45, 17.94], [0.0, 8.78, 18.03], [0.0, 4.31, 18.03], [4.7, 2.17, 18.13], [1.57, 4.26, 20.18], [3.13, 6.59, 20.27], [3.13, 2.11, 20.27], [1.57, 8.92, 20.36], [4.66, 2.05, 22.44], [6.24, 4.37, 22.47], [6.25, 8.87, 22.48], [4.69, 6.72, 22.6], [1.57, 8.81, 24.61], [3.16, 2.18, 24.86], [3.13, 6.67, 24.78], [1.57, 4.51, 24.78], [4.44, 6.57, 27.04], [5.82, 8.9, 26.5], [5.81, 4.49, 26.39], [4.65, 2.35, 27.22], [3.42, 7.5, 53.88], [0.94, 0.34, 53.9], [1.14, 2.43, 52.35], [3.23, 0.93, 51.45], [0.1, 0.93, 50.52], [2.19, 8.39, 49.62], [2.39, 1.54, 48.09], [4.07, 0.33, 48.08], [0.22, 0.86, 45.02], [1.91, 8.59, 45.02], [2.11, 1.74, 43.48], [4.2, 0.25, 42.58], [1.07, 0.25, 41.64], [3.15, 7.7, 40.74], [3.35, 0.85, 39.2], [0.86, 2.63, 39.19], [1.19, 0.17, 36.13], [2.87, 7.9, 36.14], [3.08, 1.05, 34.6], [0.99, 2.54, 33.7], [2.04, 8.5, 32.76], [6.21, 1.06, 31.87], [4.3, 0.16, 30.35], [1.82, 1.95, 30.31], [5.51, 1.54, 53.88], [3.03, 3.32, 53.9], [3.23, 5.41, 52.35], [5.32, 3.92, 51.45], [2.19, 3.91, 50.52], [4.28, 2.43, 49.62], [4.47, 4.52, 48.09], [6.16, 3.32, 48.08], [2.31, 3.84, 45.02], [4.0, 2.63, 45.02], [4.2, 4.72, 43.48], [0.02, 3.23, 42.58], [3.16, 3.23, 41.64], [5.24, 1.74, 40.74], [5.44, 3.83, 39.2], [2.95, 5.61, 39.19], [3.28, 3.15, 36.13], [4.96, 1.94, 36.14], [5.17, 4.03, 34.6], [3.08, 5.53, 33.7], [4.12, 2.54, 32.76], [2.04, 4.03, 31.87], [0.14, 3.16, 30.35], [3.92, 4.92, 30.34], [1.34, 4.52, 53.88], [5.12, 6.3, 53.9], [5.32, 8.39, 52.35], [1.14, 6.9, 51.45], [4.28, 6.9, 50.52], [0.1, 5.41, 49.62], [0.3, 7.5, 48.09], [1.98, 6.3, 48.08], [4.4, 6.82, 45.02], [6.09, 5.61, 45.02], [0.02, 7.7, 43.48], [2.11, 6.21, 42.58], [5.25, 6.21, 41.64], [1.07, 4.72, 40.74], [1.26, 6.82, 39.2], [5.04, 8.59, 39.19], [5.37, 6.13, 36.13], [0.79, 4.92, 36.14], [0.99, 7.01, 34.6], [5.17, 8.5, 33.7], [6.21, 5.52, 32.76], [4.12, 7.01, 31.87], [2.23, 6.11, 30.32], [6.02, 7.93, 30.31]], "relaxed_positions_A": [[1.54, 8.49, 6.58], [2.68, 1.92, 7.4], [2.69, 6.33, 7.44], [1.32, 4.25, 6.75], [4.73, 6.3, 9.03], [0.09, 8.62, 8.99], [0.02, 4.15, 9.03], [4.75, 2.0, 9.23], [1.56, 4.1, 11.21], [3.13, 6.42, 11.33], [3.13, 1.95, 11.33], [1.57, 8.75, 11.42], [4.7, 1.9, 13.47], [0.0, 4.23, 13.56], [0.0, 8.7, 13.56], [4.7, 6.56, 13.66], [1.57, 8.65, 15.71], [3.13, 2.03, 15.8], [3.13, 6.5, 15.8], [1.57, 4.36, 15.89], [4.7, 6.45, 17.94], [0.0, 8.78, 18.03], [0.0, 4.31, 18.03], [4.7, 2.17, 18.13], [1.57, 4.26, 20.18], [3.13, 6.59, 20.27], [3.13, 2.11, 20.27], [1.57, 8.92, 20.36], [4.66, 2.05, 22.44], [6.24, 4.37, 22.47], [6.25, 8.87, 22.48], [4.69, 6.72, 22.6], [1.57, 8.81, 24.62], [3.17, 2.18, 24.86], [3.14, 6.67, 24.78], [1.58, 4.51, 24.78], [4.44, 6.58, 27.04], [5.81, 8.91, 26.49], [5.82, 4.49, 26.38], [4.65, 2.35, 27.23], [3.43, 7.5, 53.9], [0.94, 0.34, 53.92], [1.15, 2.42, 52.37], [3.24, 0.93, 51.47], [0.1, 0.93, 50.54], [2.19, 8.39, 49.64], [2.39, 1.54, 48.11], [4.08, 0.33, 48.1], [0.23, 0.86, 45.04], [1.91, 8.59, 45.04], [2.12, 1.74, 43.5], [4.2, 0.24, 42.6], [1.07, 0.25, 41.66], [3.16, 7.7, 40.76], [3.36, 0.85, 39.23], [0.86, 2.62, 39.21], [1.19, 0.17, 36.15], [2.88, 7.9, 36.16], [3.08, 1.05, 34.62], [0.99, 2.54, 33.72], [2.04, 8.5, 32.77], [6.21, 1.05, 31.87], [4.3, 0.15, 30.35], [1.83, 1.95, 30.31], [5.52, 1.54, 53.9], [3.03, 3.32, 53.92], [3.23, 5.41, 52.37], [5.33, 3.91, 51.47], [2.19, 3.91, 50.54], [4.28, 2.42, 49.64], [4.48, 4.52, 48.11], [6.16, 3.31, 48.1], [2.32, 3.84, 45.04], [4.0, 2.63, 45.04], [4.2, 4.72, 43.5], [0.03, 3.22, 42.6], [3.16, 3.23, 41.66], [5.25, 1.73, 40.76], [5.44, 3.83, 39.23], [2.95, 5.6, 39.21], [3.28, 3.15, 36.15], [4.97, 1.94, 36.16], [5.17, 4.03, 34.62], [3.08, 5.52, 33.72], [4.12, 2.54, 32.78], [2.04, 4.03, 31.88], [0.14, 3.16, 30.36], [3.94, 4.92, 30.35], [1.34, 4.52, 53.9], [5.12, 6.3, 53.92], [5.32, 8.39, 52.37], [1.15, 6.89, 51.47], [4.28, 6.89, 50.54], [0.1, 5.4, 49.64], [0.3, 7.5, 48.11], [1.99, 6.29, 48.1], [4.4, 6.82, 45.04], [6.09, 5.61, 45.04], [0.03, 7.7, 43.5], [2.11, 6.21, 42.6], [5.25, 6.21, 41.66], [1.07, 4.71, 40.76], [1.27, 6.81, 39.23], [5.04, 8.59, 39.21], [5.37, 6.13, 36.15], [0.79, 4.92, 36.16], [0.99, 7.01, 34.62], [5.17, 8.5, 33.71], [6.22, 5.52, 32.78], [4.13, 7.0, 31.87], [2.23, 6.11, 30.32], [6.02, 7.92, 30.32]], "largest_force_eV_per_A": 0.017}, "run_times": ["structure search with the learned potential PET-MAD and D3 (112 atoms): 222 s on 16 vCPUs (AMD EPYC).", "r²SCAN+rVV10 potentials and edges of a bulk crystal in our DFT code, 2 runs (4 to 8 atoms): 5 to 7 s each on 16 vCPUs (AMD EPYC, Intel Xeon).", "HSE06 band edges of a bulk crystal in our DFT code, 2 runs (4 to 8 atoms): 8 to 13 s each on 16 vCPUs (AMD EPYC, Intel Xeon).", "r²SCAN+rVV10 relaxation of a slab in our DFT code, 3 runs (40 to 112 atoms): 32 to 527 s each on 16 vCPUs (AMD EPYC, Intel Xeon).", "r²SCAN+rVV10 single point of a slab in our DFT code, 3 runs (40 to 112 atoms): 39 to 548 s each on 16 vCPUs (AMD EPYC, Intel Xeon)."]}